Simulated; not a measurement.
{"subject": "Segregation of Sn to the Σ9 (221)[1-10] symmetric tilt boundary of Mo (bcc)", "series": ["Guests at the Σ9 (221)[1-10] symmetric tilt boundary of Mo (bcc), in which the guest changes", "Sn at the grain boundaries of Mo (bcc), in which the boundary changes", "Sn at the Σ9 (221)[1-10] symmetric tilt boundary of bcc metals, in which the host changes"], "method": "Plane-wave PAW r²SCAN, at a cutoff of 450 eV, with no spin–orbit coupling, zero-point energy or entropy. The periodic cell has 144 sites and one guest for every 0.89 nm² of the boundary, 9.5 Å from its images. Its size is fixed, and its second boundary, whose atoms are held, is 12.9 Å away. The learned potential PET-MAD proposed forms at the boundary from 30 starts. r²SCAN relaxed 7 of those forms, mostly the likeliest to be lowest. The perfect crystal, in a cell of 128 sites, was searched likewise. The starts had the guest both on sites and in holes, and an atom that it replaces goes to the perfect crystal. A guest beside a vacancy wasn't tried, and a large one may lie lower there. Relaxations ran to 0.015 eV/Å, looser than the program's default, on 4 k-points with a Gaussian smearing of 0.25 eV. Each energy is a single point on 26 k-points, at a smearing of 0.15 eV, with a search for lower electronic states, extrapolated to no smearing. In those the program solves a few k-points and interpolates to the rest, which isn't its default, and the search's trials take a coarser mesh. The other cells' meshes are about as dense. The other methods are such single points on r²SCAN's lowest structures, scaled to their own volume of Mo: PBEsol (300 eV, lengths × 0.9932) and RPBE (300 eV, lengths × 1.008). Neighbours are an element's atoms up to 1.25 times as far as its nearest. A segregation energy is a form's energy less that of the guest's lowest form in the perfect crystal, so a negative one means that the boundary binds it. Whether the guest would dissolve or precipitate isn't tested.", "known_errors": "In our tests on 14 cases in metals, twice the area moved the lowest segregation energy by 0.04 eV on average (6% of the mean size, and at most 0.20 eV), and the change in the work of separation by 0.05 eV on average (5% of the mean size, and at most 0.39 eV). Harder searches on other potentials found a form over 0.05 eV lower, in the bulk or at the boundary, in none of 40 random cases, and on the faces in 1 of 40.", "lab_check": "This sort missed its lab check, of segregation energies in metals. Differences between guests' enthalpies in one metal were off by 0.43 eV, or 139% of their measured size. The median of three of our higher-energy boundaries stood for a polycrystal. Ours is the lowest site's energy at 0 K, while a measurement is made hot, and averages over many sites.", "clean_boundary": {"method": "r²SCAN", "crystal": "bcc", "sigma": 9, "disorientation_deg": 38.94, "energy_J_m2": 2.258, "excess_volume_A": 0.25, "work_of_separation_J_m2": 4.32, "roomiest_hole_radius_A": 2.11, "roomiest_hole_radius_in_the_bulk_A": 1.76, "repeat_in_coincidence_cells": 1, "found_by": "A search of 2,427 trials on interatomic potentials, ranked by the learned PET-MAD, varied the grains' slide, the boundary's number of atoms and its repeat, at the crystal's composition. r²SCAN relaxed the lowest candidates, and this is the lowest of those that ended soundly, or the simplest that ties with it. Another form lies within 3% of its energy."}, "in_the_perfect_crystal": [{"form": "in place of Mo", "r²SCAN": {"site_without_the_guest": {"neighbours": "14 Mo at a mean 2.91 Å", "Voronoi_volume_A3": 15.6}, "guest_to_neighbours_A": {"Mo": [2.8, 2.8, 2.8, 2.8, 2.8, 2.8, 2.8, 2.8, 3.14, 3.14, 3.14, 3.14, 3.14, 3.14]}, "guest_Voronoi_volume_A3": 16.5, "largest_move_of_the_host_A": 0.07, "guest_Bader_charge_e": -0.22}}], "at_the_boundary": [{"form": "in place of Mo, 1.0 Å from the plane (the roomiest site)", "such_places_per_nm2": 3.36, "r²SCAN": {"site_without_the_guest": {"neighbours": "13 Mo at a mean 3.01 Å", "Voronoi_volume_A3": 18.6}, "guest_off_that_site_A": 0.33, "guest_to_neighbours_A": {"Mo": [2.83, 2.83, 2.89, 2.9, 2.92, 2.92, 3.08, 3.18, 3.22, 3.24, 3.28, 3.43, 3.48]}, "guest_Voronoi_volume_A3": 19.8, "largest_move_of_the_host_A": 0.11, "guest_Bader_charge_e": -0.05, "segregation_energy_eV": -1.15}}, {"form": "in place of Mo, 0.8 Å from the plane", "such_places_per_nm2": 3.36, "r²SCAN": {"site_without_the_guest": {"neighbours": "11 Mo at a mean 2.83 Å", "Voronoi_volume_A3": 16.2}, "guest_to_neighbours_A": {"Mo": [2.65, 2.67, 2.77, 2.86, 2.88, 2.88, 2.91, 3.02, 3.02, 3.1, 3.11]}, "guest_Voronoi_volume_A3": 17.7, "largest_move_of_the_host_A": 0.16, "guest_Bader_charge_e": -0.42, "segregation_energy_eV": -0.7}}, {"form": "in place of Mo, 2.3 Å from the plane", "such_places_per_nm2": 3.36, "r²SCAN": {"site_without_the_guest": {"neighbours": "13 Mo at a mean 2.91 Å", "Voronoi_volume_A3": 16.4}, "guest_to_neighbours_A": {"Mo": [2.79, 2.8, 2.8, 2.83, 2.86, 2.86, 2.88, 2.88, 2.91, 3.11, 3.23, 3.24, 3.24, 3.27]}, "guest_Voronoi_volume_A3": 17.3, "largest_move_of_the_host_A": 0.11, "guest_Bader_charge_e": -0.15, "segregation_energy_eV": -0.59}}, {"form": "in place of Mo, 1.1 Å from the plane", "such_places_per_nm2": 3.36, "r²SCAN": {"site_without_the_guest": {"neighbours": "12 Mo at a mean 2.92 Å", "Voronoi_volume_A3": 17.2}, "guest_to_neighbours_A": {"Mo": [2.78, 2.79, 2.84, 2.85, 2.85, 2.91, 2.91, 2.93, 2.98, 3.26, 3.27, 3.29, 3.3, 3.37]}, "guest_Voronoi_volume_A3": 18.1, "largest_move_of_the_host_A": 0.1, "guest_Bader_charge_e": -0.16, "segregation_energy_eV": -0.57}}, {"form": "in place of Mo, 2.7 Å from the plane", "such_places_per_nm2": 3.36, "r²SCAN": {"site_without_the_guest": {"neighbours": "13 Mo at a mean 2.90 Å", "Voronoi_volume_A3": 16.6}, "guest_to_neighbours_A": {"Mo": [2.8, 2.8, 2.83, 2.83, 2.86, 2.89, 2.92, 2.92, 2.94, 2.98, 3.2, 3.29, 3.29]}, "guest_Voronoi_volume_A3": 17.9, "largest_move_of_the_host_A": 0.58, "guest_Bader_charge_e": -0.16, "segregation_energy_eV": -0.54}}, {"form": "in place of Mo, 0.5 Å from the plane (the tightest site)", "such_places_per_nm2": 3.36, "r²SCAN": {"site_without_the_guest": {"neighbours": "10 Mo at a mean 2.74 Å", "Voronoi_volume_A3": 14.9}, "guest_to_neighbours_A": {"Mo": [2.55, 2.59, 2.67, 2.79, 2.8, 2.8, 2.92, 2.92, 2.93, 2.93, 3.13]}, "guest_Voronoi_volume_A3": 16.1, "largest_move_of_the_host_A": 0.17, "guest_Bader_charge_e": -0.43, "segregation_energy_eV": -0.35}}], "lowest_form": {"segregation_energy_eV": {"r²SCAN": -1.15, "PBEsol": -1.14, "RPBE": -1.17}, "agreement": "The methods agree on the sign. In r²SCAN, PBEsol and RPBE the boundary binds the guest. They span 0.03 eV, or 3% of the largest."}, "cohesion": {"method": "The cell is parted at the weakest cut that was found for the clean boundary (others may be as weak) by 13 Å of vacuum, with a dipole correction, and relaxed. The change in the work of separation is the guest's energy on the faces less that in its lowest form at the boundary (Rice and Wang's measure), so a positive one strengthens it and a negative one embrittles it. This is ideal brittle parting, with no plasticity, and it matters only as far as the guest gathers there. r²SCAN relaxed 3 of the potential's forms on the faces. Some places that would also draw an added Mo atom out of the perfect crystal aren't counted for an added guest.", "lab_check": "This sort passed its lab check, of the sign of a guest's effect on cohesion in metals. Most of those measurements are loose, and the size of the change is unchecked.", "with_the_guest_in_its_lowest_form_on_or_just_under_either_face": {"form": "in place of Mo, 0.4 Å beyond the outermost plane of a face", "r²SCAN": {"site_without_the_guest": {"neighbours": "6 Mo at a mean 2.74 Å"}, "guest_off_that_site_A": 0.36, "guest_to_neighbours_A": {"Mo": [2.86, 2.9, 2.9, 2.9, 3.16, 3.16, 3.17]}, "largest_move_of_the_host_A": 0.13, "guest_Bader_charge_e": -0.26, "change_in_work_function_eV": 0.18, "segregation_energy_eV": -2.84}, "change_in_work_of_separation_eV_per_guest": {"r²SCAN": -1.69, "PBEsol": -1.71, "RPBE": -1.6}, "at_this_coverage": {"r²SCAN": {"J_m2": -0.3, "percent_of_the_clean_work": -7.0}}, "agreement": "The methods agree on the sign. In r²SCAN, PBEsol and RPBE it lowers the work of separation of the boundary. They span 0.11 eV, or 6% of the largest."}, "with_the_guest_left_where_that_cut_finds_it": {"form": "in place of Mo, 0.3 Å beneath the outermost plane of a face, though open to the vacuum", "r²SCAN": {"site_without_the_guest": {"neighbours": "10 Mo at a mean 2.84 Å"}, "guest_off_that_site_A": 0.61, "guest_to_neighbours_A": {"Mo": [2.84, 2.84, 2.88, 2.88, 3.02, 3.07, 3.13, 3.16, 3.52, 3.52]}, "largest_move_of_the_host_A": 0.12, "guest_Bader_charge_e": -0.23, "change_in_work_function_eV": -0.03, "segregation_energy_eV": -2.36}, "change_in_work_of_separation_eV_per_guest": {"r²SCAN": -1.21, "PBEsol": -1.22, "RPBE": -1.15}, "at_this_coverage": {"r²SCAN": {"J_m2": -0.22, "percent_of_the_clean_work": -5.0}}, "agreement": "The methods agree on the sign. In r²SCAN, PBEsol and RPBE it lowers the work of this parting, which isn't the easiest. They span 0.07 eV, or 6% of the largest."}}, "structure": {"about": "The lowest form at the boundary, relaxed in r²SCAN, in Å, from the guest outwards. The boundary is normal to z.", "cell": [[6.684, 6.684, 0.0], [-6.684, 6.684, 0.0], [0.0, 0.0, 25.712]], "atoms": "Sn 0.00 0.00 0.00; Mo 2.30 -1.64 -0.11; Mo -2.30 -1.65 -0.11; Mo -2.28 1.33 1.19; Mo 2.28 1.33 1.19; Mo -2.26 1.16 -1.44; Mo 2.26 1.16 -1.44; Mo 0.00 -3.08 -0.11; Mo 0.00 -2.27 2.22; Mo 0.00 2.65 -1.82; Mo 0.00 0.65 3.18; Mo 0.00 2.83 1.66; Mo 0.00 0.47 -3.40; Mo 0.00 -2.46 -2.46; Mo -2.23 -0.84 2.64; Mo 2.23 -0.84 2.64; Mo 2.23 -1.02 -2.88; Mo -2.23 -1.02 -2.88; Mo 2.20 3.57 -0.12; Mo -2.19 3.57 -0.12; Mo -4.49 -0.08 0.36; Mo 4.49 -0.09 0.36; Mo -2.23 -3.84 1.64; Mo 2.24 -3.84 1.64; Mo 2.24 2.12 3.74; Mo -2.24 2.12 3.74; Mo -2.24 1.94 -3.93; Mo 2.24 1.94 -3.93; Mo -2.23 -4.05 -1.77; Mo 2.23 -4.05 -1.77; Mo 0.00 -1.57 4.77; Mo 0.00 5.10 -0.10; Mo 0.00 -1.77 -4.98; Mo -2.23 4.25 -2.45; Mo 2.23 4.24 -2.45; Mo 2.21 4.41 2.20; Mo -2.21 4.41 2.20; Mo 0.00 -5.35 1.15; Mo -4.47 0.65 3.18; Mo 4.47 0.65 3.18; Mo 0.00 3.63 4.24; Mo -4.46 0.47 -3.36; Mo 4.46 0.47 -3.36; Mo 0.00 3.43 -4.44; Mo 2.24 -3.06 4.24; Mo -2.24 -3.06 4.24; Mo 0.00 -5.52 -1.43; Mo 2.23 -0.08 5.29; Mo -2.23 -0.08 5.29; Mo 0.00 -4.55 3.72; Mo 2.23 -3.26 -4.44; Mo -2.23 -3.26 -4.44; Mo -2.23 -0.29 -5.50; Mo 2.23 -0.29 -5.50; Mo 0.00 1.40 5.80; Mo 0.00 1.20 -6.00; Mo 0.00 -4.74 -3.92; Mo 0.00 5.67 -2.87; Mo 0.00 5.85 2.63; Mo 4.45 -1.57 4.75; Mo -4.45 -1.57 4.75; Mo -4.46 -1.77 -4.97; Mo 4.46 -1.77 -4.97; Mo 2.23 2.90 6.34; Mo -2.23 2.90 6.34; Mo 0.00 -3.79 6.34; Mo -2.23 2.68 -6.54; Mo 2.23 2.68 -6.54; Mo 0.00 -0.81 7.38; Mo 4.46 1.40 5.80; Mo -4.46 1.40 5.80; Mo 2.23 -2.30 6.86; Mo -2.23 -2.30 6.86; Mo -4.46 1.20 -6.01; Mo 4.46 1.20 -6.01; Mo 0.00 -1.03 -7.59; Mo 0.00 -4.00 -6.54; Mo -2.23 -2.51 -7.07; Mo 2.23 -2.51 -7.07; Mo 0.00 4.38 6.86; Mo 0.00 4.17 -7.07; Mo 2.23 0.67 7.89; Mo -2.23 0.67 7.89; Mo 2.23 0.45 -8.12; Mo -2.23 0.45 -8.12; Mo 0.00 6.39 -5.50; Mo 0.00 6.60 5.29; Mo 4.45 -0.81 7.38; Mo -4.45 -0.81 7.38; Mo 0.00 2.17 8.44; Mo 0.00 1.94 -8.64; Mo -4.46 -1.03 -7.59; Mo 4.46 -1.03 -7.59; Mo 0.00 -3.04 8.95; Mo 0.00 -3.24 -9.14; Mo 4.46 2.17 8.44; Mo -4.46 2.17 8.44; Mo 2.23 -1.55 9.52; Mo -2.23 -1.55 9.52; Mo -4.46 1.94 -8.63; Mo 4.46 1.94 -8.63; Mo 2.23 3.65 8.95; Mo -2.23 3.65 8.95; Mo 0.00 -6.02 7.90; Mo 0.00 -0.07 10.00; Mo 2.23 3.45 -9.14; Mo -2.23 3.45 -9.14; Mo -2.23 -1.77 -9.70; Mo 2.23 -1.77 -9.70; Mo 0.00 -6.23 -8.12; Mo 0.00 -0.29 -10.26; Mo -2.23 1.36 10.41; Mo 2.23 1.36 10.41; Mo 0.00 5.13 9.52; Mo 0.00 4.91 -9.70; Mo 4.45 -0.07 10.00; Mo -4.46 -0.07 10.00; Mo -2.23 1.16 -10.67; Mo 2.23 1.16 -10.67; Mo -4.46 -0.29 -10.26; Mo 4.46 -0.29 -10.26; Mo 0.00 2.98 11.12; Mo 0.00 2.72 -11.23; Mo 0.00 -2.23 11.42; Mo 0.00 -5.32 10.41; Mo -2.23 -3.71 11.12; Mo 2.23 -3.71 11.12; Mo 0.00 -2.45 -11.72; Mo 0.00 -5.53 -10.67; Mo -2.23 -3.96 -11.23; Mo 2.23 -3.96 -11.23; Mo -2.23 4.45 11.42; Mo 2.23 4.45 11.42; Mo -2.23 4.23 -11.72; Mo 2.23 4.23 -11.72; Mo 0.00 0.47 12.76; Mo -2.23 -1.05 -12.53; Mo 2.23 -1.05 -12.53; Mo -2.23 1.98 12.74; Mo 2.23 1.98 12.74; Mo -4.46 0.47 12.76; Mo 4.46 0.47 12.76; Mo 0.00 -4.70 12.74; Mo 0.00 5.64 -12.53"}, "run_times": ["relaxations with the learned potential PET-MAD, which propose the guest's sites, 3 runs (128 to 144 atoms): 94 to 167 s each on 16 vCPUs (AMD EPYC).", "r²SCAN relaxation, 15 runs (128 to 145 atoms): 177 to 1,911 s each on 8 vCPUs (AMD EPYC, Intel Xeon).", "r²SCAN single point, with a search for lower electronic states, in the DFT code, 2 runs (128 to 144 atoms): 340 to 1,186 s each on 16 vCPUs (AMD EPYC).", "r²SCAN single point, with a search for lower electronic states, in the DFT code, 9 runs (128 to 144 atoms): 39 to 81 s each on one H100.", "PBEsol stresses of the perfect crystal, for its lattice, in the DFT code (1 atoms): 5 s on 16 vCPUs (AMD EPYC).", "PBEsol single point, with a search for lower electronic states, in the DFT code, 3 runs (128 to 144 atoms): 23 to 29 s each on one H200.", "PBEsol single point, with a search for lower electronic states, in the DFT code (128 atoms): 144 s on 16 vCPUs (AMD EPYC).", "RPBE stresses of the perfect crystal, for its lattice, in the DFT code (1 atoms): 4 s on 16 vCPUs (AMD EPYC).", "RPBE single point, with a search for lower electronic states, in the DFT code, 3 runs (128 to 144 atoms): 15 to 29 s each on one H200.", "RPBE single point, with a search for lower electronic states, in the DFT code (128 atoms): 100 s on 16 vCPUs (AMD EPYC).", "PBEsol single point, with a search for lower electronic states, in the DFT code, 3 runs (144 atoms): 20 to 30 s each on one H100.", "RPBE single point, with a search for lower electronic states, in the DFT code, 3 runs (144 atoms): 23 to 33 s each on one H100.", "r²SCAN relaxation, in which at least one calculation stopped for want of memory: 480 s on 8 vCPUs (AMD EPYC).", "r²SCAN relaxation (144 atoms): 19 s on one H200.", "r²SCAN relaxation, 4 runs (144 atoms): 17 to 23 s each on one H100.", "r²SCAN single point, with a search for lower electronic states, in the DFT code (144 atoms): 61 s on one H200."]}